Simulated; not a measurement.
{"property": "capture of carriers at a defect's level", "host": "crystalline InGaZnO₄, with Ga and Zn ordered in rows", "formula": "InGaZnO4", "space_group": "P2/m", "defect": "Al on a site of Zn next to a vacancy of Ga", "symbol": "Al_Zn–v_Ga", "level": "(0/-1)", "method": "Every value is calculated by DFT, and not measured, in a plane-wave PAW program. The cell has 168 sites, on r²SCAN's lattice. Each charge's start came from a search of many sites, shapes and spins in r²SCAN and HSE06, on an earlier build. HSE06 relaxed those starts. To find two states that a downhill path joins, one charge's structure is then given the other charge and relaxed. There is no spin–orbit coupling, dispersion term, vibrational entropy or narrowing of the gap by vibrations.", "no_result_in_HSE06": "When the lowest Al_Zn–v_Ga(0) was given an electron, a carrier stayed spread over the cell as it relaxed. When the lowest Al_Zn–v_Ga(-1) was given a hole, it relaxed to a state 1.56 eV above the lowest Al_Zn–v_Ga(0). No two localised states with their level in the gap were obtained. So it has no curves, which doesn't show that the real defect lacks this level.", "run_times": ["HSE06 relaxation and search for lower electronic states in the DFT code, 4 runs (167 atoms): 27 to 49 s each on one H100."]}